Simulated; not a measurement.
{"formula": "Sr2Sn3O8", "space_group": "C2/m", "property": "band gap", "method": {"name": "HSE06, without phonons or spin–orbit coupling, but for the values that name the coupling", "program": "dft"}, "notes": ["HSE06's band edges were sought on its k-mesh, at points where the ground state's bands lie at or near their edges, and where its own levels pointed to a narrower gap. So a place that symmetry doesn't fix is usually taken from those bands, and is only rough.", "The change that spin–orbit coupling makes to the gap is from HSE06 made self-consistent with it.", "Coordinates of k are in the reciprocal axes of the conventional cell."], "values": {"band_gap_eV": 4.1, "gap_type": "indirect", "valence_top_at": "near k = (0.06, 0.52, 0.01)", "conduction_bottom_at": "Γ", "least_direct_gap_eV": 4.48, "least_direct_gap_at": "Γ", "band_gap_with_spin_orbit_eV": 4.11, "least_direct_gap_with_spin_orbit_eV": 4.48}, "structure": {"cell": {"a": 11.925, "b": 6.432, "c": 5.405, "beta": 110.43}, "sites": [["Sr", "4i", 0.2804, 0, 0.8384], ["Sn", "2a", 0, 0, 0], ["Sn", "4h", 0, 0.2609, 0.5], ["O", "4i", 0.0965, 0, 0.4083], ["O", "4i", 0.3932, 0, 0.5375], ["O", "8j", 0.1012, 0.2183, 0.8915]], "relaxed_in": "r²SCAN", "starting_structure": "a guess, made by putting other elements into a structure that a learned potential had relaxed, and scaling its cell"}, "ground_state": {"method": "r²SCAN", "program": "dft", "energy_above_hull_meV_per_atom": 20, "band_gap_eV": 3.07, "band_gap_with_spin_orbit_eV": 3.07, "magnetic_order": "none"}, "notes_on_the_results": {"on_the_method": {"known_error": "In our tests on crystals other than halides to which it gave 4 to 6 eV, HSE06 missed 14 measured band gaps by 0.4 eV on average, nearly always too narrow, and 28 edges of absorption by as much, either way."}}, "run_times": {"this_property": ["HSE06 single point with band energies, 2 runs (13 atoms): 10 s (24 k-points, bands at 1 k-point) and 11 s (30 k-points, bands at 2 k-points) on 16 vCPUs (AMD EPYC).", "HSE06+SOC single point with band energies (13 atoms, 24 k-points, bands at 1 k-point): 76 s on 16 vCPUs (AMD EPYC).", "Together these used 26 vCPU-minutes."]}}